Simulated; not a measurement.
{"material": "LiRhGa2", "structure_type": "space group Fm-3m", "space_group": "Fm-3m (225)", "method": "Plane-wave PAW DFT in our DFT code, on a perfect, fully ordered crystal. r²SCAN, PBEsol and RPBE each relaxed it at 0 K within its space group, and searched its primitive cell for a lower electronic or magnetic state. Each keeps its own lattice. The main method is r²SCAN, whose lattice and moments any further method takes, with no such search. Spin–orbit coupling is left out unless it's named. The values are thermal means at 295 K over the interpolated bands' Fermi surface, of both spins. ρλ is the resistivity times the mean free path if every state has the same path, and at equal specularity and reflection a lower one usually means that walls and grain boundaries cost less. Its mean is that of the mean conductivity. The ballistic conductance is per area of the named plane. Sheets are counted in the double-zone scheme where the space group sticks bands together. VASP's values are at 0 K, by linear tetrahedra on its own bands. A separate HSE06 run did search for a lower state, and the doubts give its result. These values have no lab check of their own.", "conventional_cell_by_method": {"r²SCAN": {"a_A": 6.0073}, "PBEsol": {"a_A": 5.9884}, "RPBE": {"a_A": 6.1358}}, "primitive_cell_in_r²SCAN": {"vectors_A": [[0.0, 3.0036, 3.0036], [3.0036, 0.0, 3.0036], [3.0036, 3.0036, 0.0]], "fractional_sites": [["Li", 0.0, 0.0, 0.0], ["Rh", 0.5, 0.5, 0.5], ["Ga", 0.25, 0.25, 0.25], ["Ga", 0.75, 0.75, 0.75]]}, "by_method": {"r²SCAN": {"rho_lambda_1e-16_ohm_m2": 8.2, "ballistic_conductance_1e15_S_m2": {"(001)": 0.932, "(110)": 0.89, "(111)": 0.924, "mean over all planes": 0.915}, "area_of_both_spins_per_A2": 37.3, "mean_speed_1e5_m_s": 9.6, "states_per_eV_and_atom": 0.341}, "PBEsol": {"rho_lambda_1e-16_ohm_m2": 7.98, "ballistic_conductance_1e15_S_m2": {"(001)": 0.96, "(110)": 0.915, "(111)": 0.947, "mean over all planes": 0.94}, "area_of_both_spins_per_A2": 38.3, "mean_speed_1e5_m_s": 9.01, "states_per_eV_and_atom": 0.373}, "RPBE": {"rho_lambda_1e-16_ohm_m2": 8.11, "ballistic_conductance_1e15_S_m2": {"(001)": 0.948, "(110)": 0.901, "(111)": 0.931, "mean over all planes": 0.925}, "area_of_both_spins_per_A2": 37.7, "mean_speed_1e5_m_s": 8.37, "states_per_eV_and_atom": 0.433}, "r²SCAN with spin–orbit coupling": {"rho_lambda_1e-16_ohm_m2": 8.27, "ballistic_conductance_1e15_S_m2": {"(001)": 0.921, "(110)": 0.884, "(111)": 0.918, "mean over all planes": 0.907}, "area_of_both_spins_per_A2": 37.0, "mean_speed_1e5_m_s": 9.49, "states_per_eV_and_atom": 0.342}, "LAK": {"rho_lambda_1e-16_ohm_m2": 8.26, "ballistic_conductance_1e15_S_m2": {"(001)": 0.916, "(110)": 0.886, "(111)": 0.919, "mean over all planes": 0.908}, "area_of_both_spins_per_A2": 37.0, "mean_speed_1e5_m_s": 9.77, "states_per_eV_and_atom": 0.33}, "TASK": {"rho_lambda_1e-16_ohm_m2": 8.23, "ballistic_conductance_1e15_S_m2": {"(001)": 0.927, "(110)": 0.887, "(111)": 0.92, "mean over all planes": 0.911}, "area_of_both_spins_per_A2": 37.1, "mean_speed_1e5_m_s": 10.4, "states_per_eV_and_atom": 0.313}, "HSE06": {"rho_lambda_1e-16_ohm_m2": 8.21, "ballistic_conductance_1e15_S_m2": {"(001)": 0.926, "(110)": 0.889, "(111)": 0.925, "mean over all planes": 0.913}, "area_of_both_spins_per_A2": 37.2, "mean_speed_1e5_m_s": 11.2, "states_per_eV_and_atom": 0.288}, "r²SCAN in VASP": {"rho_lambda_1e-16_ohm_m2": 8.22, "ballistic_conductance_1e15_S_m2": {"(001)": 0.924, "(110)": 0.891, "(111)": 0.922, "mean over all planes": 0.912}, "area_of_both_spins_per_A2": 37.2, "mean_speed_1e5_m_s": 9.61, "states_per_eV_and_atom": 0.339}}, "mean_rho_lambda": {"range_across_methods_as_percent_of_their_mean": 3.5, "over_copper's_in_the_same_functional": {"r²SCAN": 1.25, "PBEsol": 1.22, "RPBE": 1.17, "r²SCAN with spin–orbit coupling": 1.26, "LAK": 1.25, "TASK": 1.25, "HSE06": 1.25, "r²SCAN in VASP": 1.25}}, "sheets_in_r²SCAN_at_0_K_with_at_least_1_percent_of_the_area": [{"copies": 1, "form": "open", "percent_of_the_area": 43.0, "mean_speed_1e5_m_s": 8.06}, {"copies": 1, "form": "open", "percent_of_the_area": 41.0, "mean_speed_1e5_m_s": 10.4}, {"copies": 1, "form": "closed, around holes", "percent_of_the_area": 16.0, "mean_speed_1e5_m_s": 11.8}], "percent_of_the_projected_states_within_0.1_eV_of_the_Fermi_level_in_r²SCAN": {"Li s": 1, "Li p": 1, "Rh s": 2, "Rh p": 2, "Rh d": 38, "Ga s": 7, "Ga p": 49, "Ga d": 1}, "notes_on_the_results": {"doubts": ["In HSE06 the program warned of a possible lower state, with a gap or unpaired spins, though true metals can get that warning too. A search of the primitive cell found none."]}, "run_times": ["r²SCAN relaxation of the crystal, with a search for lower electronic states, in our DFT code (4 atoms): 38 s on 32 vCPUs (AMD EPYC).", "PBEsol relaxation of the crystal, with a search for lower electronic states, in our DFT code (4 atoms): 71 s on 32 vCPUs (Intel Xeon).", "RPBE relaxation of the crystal, with a search for lower electronic states, in our DFT code (4 atoms): 25 s on 32 vCPUs (AMD EPYC 9755).", "r²SCAN Fermi surface, in our DFT code (4 atoms): 10 s on 16 vCPUs (AMD EPYC 9755).", "PBEsol Fermi surface, in our DFT code (4 atoms): 12 s on 16 vCPUs (Intel Xeon).", "RPBE Fermi surface, in our DFT code (4 atoms): 6 s on 16 vCPUs (AMD EPYC).", "r²SCAN with spin–orbit coupling Fermi surface, in our DFT code (4 atoms): 18 s on 16 vCPUs (Intel Xeon 6975P-C).", "LAK Fermi surface, in our DFT code (4 atoms): 7 s on 16 vCPUs (Intel Xeon 6975P-C).", "TASK Fermi surface, in our DFT code (4 atoms): 7 s on 16 vCPUs (Intel Xeon 6975P-C).", "HSE06 Fermi surface, in our DFT code (4 atoms): 22 s on 16 vCPUs (AMD EPYC 9755).", "HSE06 Fermi surface after a search for lower electronic states, in our DFT code (4 atoms): 58 s on 16 vCPUs (AMD EPYC)."]}